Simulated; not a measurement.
{"material": "R-3m RbLaO₂(10-14) on F-43m SiGe(110)", "family": "junctions of semiconductors and insulators", "design": {"substrate": "SiGe", "film": "RbLaO2", "fit": 1}, "method": "One abrupt interface between two stoichiometric slabs in vacuum, at 0 K, with the film strained to the substrate. Indices are on the axes of each space group's standard setting. Each crystal was relaxed beforehand in r²SCAN+rVV10 in VASP. The learned potential PET-MAD ranked its faces and endings, and with D3 chose the arrangement, and but for magnetic metals and some other magnets set the film's thinning and inner displacements and each slab's far face, which DFT holds as they are. r²SCAN+rVV10 in our DFT code (PAW, 480 eV, dipole correction) relaxed up to 6 Å on each side of the interface, and the same atoms of each slab alone, for up to three pairs of endings. The values are those of the pair with the highest work of separation less the cost of its two cuts, which is the potential's less what the bare slabs gain in DFT. Band edges are those of the unstrained bulk crystals in HSE06, plus any spin–orbit shift from r²SCAN in VASP, lined up by the atoms' potentials in each slab's middle, and followed to the interface along any field there.", "check_against_measurements": {"summary": "The valence offsets were compared with published measurements on 103 pairs, whatever face was measured, and the conduction offsets on 40, many of them derived from measured gaps. They were 0.91 and 0.93 eV off (root mean square). Half of the valence offsets were within 0.38 eV, but 19 missed by over 1 eV, and the worst by 3.9 eV. Sorted afterwards, those with a face that is said to be made neutral by a partly filled plane, or with a warning of a field, did no better than predicting no change, and those with a gap of over 6 eV were about 1.2 eV off. The work and the dipole are unchecked. About a fifth of the library was added after this comparison: most of its magnets, ordered alloys and semimetals, every crystal of over 24 atoms, and those with Pr, Nd or a noble gas.", "properties": {"valence offset": {"bar": "missed, with a mean error in a change of 0.92 eV, against a bar of 0.35 and 1.76 for predicting no change", "least_change_taken_as_resolved": "0.95 eV"}, "conduction offset": {"bar": "missed, with a mean error in a change of 0.70 eV, against a bar of 0.35 and 1.42 for predicting no change", "least_change_taken_as_resolved": "0.95 eV"}}}, "known_limit": "Our DFT code often warns that a k-mesh, which is shifted off Γ, lacks the crystal's symmetry. For 107 bulk crystals with that warning, the HSE06 gaps were within 0.1 eV of VASP's. Its effect on the slabs is untested.", "warnings": ["Nothing tests how far the two crystals would react in time, or whether this interface could be grown. Other faces, endings or oxygen contents can give very different values."], "caution": "Some of these results are doubtful; see the notes after them.", "substrate": {"formula": "SiGe", "space_group": "F-43m", "lattice_lengths_A": [5.53, 5.53, 5.53], "face": "(110)", "cells_in_the_ending": 1, "outer_planes_before_relaxing": "SiGe, SiGe at 2.0 Å", "on_the_relaxed_bare_face": "each element's outermost atom lies at a depth of 0.0 Å for Ge and 0.8 Å for Si", "hse06_gap_eV": 1.01, "r2scan_rvv10_gap_without_spin_orbit_coupling_eV": 0.72, "spin_orbit_coupling_included": true, "bare_ionisation_energy_eV": 5.15, "bare_electron_affinity_eV": 4.15}, "film": {"formula": "RbLaO2", "space_group": "R-3m", "lattice_lengths_A": [3.722, 3.722, 19.47], "face": "(10-14)", "cells_in_the_ending": 1, "outer_planes_before_relaxing": "RbLaO, O at 0.5 Å, RbLaO at 2.8 Å", "on_the_relaxed_bare_face": "each element's outermost atom lies at a depth of 0.0 Å for Rb, 0.1 Å for O and 0.3 Å for La", "note": "The lattice lengths are the unstrained crystal's, and the bare levels the strained film's.", "hse06_gap_eV": 4.75, "r2scan_rvv10_gap_without_spin_orbit_coupling_eV": 3.78, "spin_orbit_coupling_included": true, "bare_ionisation_energy_eV": 4.49, "bare_electron_affinity_eV": -0.26}, "fit": "3 cells of RbLaO₂(10-14) on 4 of SiGe(110), with [20-2-1] along [1-10], in 86.5 Å² and 188 atoms; the film is strained by +0.5% and −0.9% in the plane and +0.3% along its normal", "values": {"valence_offset_eV": -1.73, "conduction_offset_eV": 2.0, "work_of_separation_J_per_m2": 0.86, "shortest_distance_across_A": 1.62, "interface_dipole_eV": -2.4, "alignment": "straddling (type I), with the lower conduction edge in SiGe and the higher valence edge in SiGe"}, "standard_errors": {}, "definitions": {"valence_offset_eV": "The film's valence edge less the substrate's.", "conduction_offset_eV": "The film's conduction edge less the substrate's.", "work_of_separation_J_per_m2": "The energy to part the interface into two relaxed slabs, with the film still strained.", "shortest_distance_across_A": "The shortest distance between an atom of the substrate and one of the film.", "interface_dipole_eV": "How far joining raises the film's levels against the substrate's, from where a common vacuum level puts them."}, "search": ["the learned potential PET-MAD, with D3's dispersion, relaxed 32 placings, and has a work of separation of 0.92 J/m² for this one", "SiGe ends, before relaxing and in one cell of its face, in SiGe, SiGe at 2.0 Å", "RbLaO₂ ends, before relaxing and in one cell of its face, in RbLaO, O at 0.5 Å, RbLaO at 2.8 Å", "the far face of SiGe, away from the interface, is capped with hydrogen, which the count of atoms includes"], "other_endings": [], "bonding": "shortest distance across 1.62 Å (O–Si, the film's atom first); contacts within 1.17 times their covalent radii and 0.7 Å of both atoms' shortest: O–Si 1.2 per nm² at 1.62 Å, Rb–Ge 3.5 per nm² at 3.37–3.69 Å, La–Ge 2.3 per nm² at 3.41 Å, Rb–Si 1.2 per nm² at 3.49 Å, La–Si 1.2 per nm² at 3.63 Å", "structure": {"cell_A": [[7.821, 0.0, 0.0], [0.0, 11.061, 0.0], [0.0, 0.0, 56.0]], "symbols": "Ge Si Ge Si Ge Si Ge Si Ge Si Ge Si Ge Si Ge Si Ge Si Ge Si Ge Si Ge Si H H Ge Si Ge Si Ge Si Ge Si Ge Si Ge Si Ge Si Ge Si Ge Si Ge Si Ge Si Ge Si H H Ge Si Ge Si Ge Si Ge Si Ge Si Ge Si Ge Si Ge Si Ge Si Ge Si Ge Si Ge Si H H Ge Si Ge Si Ge Si Ge Si Ge Si Ge Si Ge Si Ge Si Ge Si Ge Si Ge Si Ge Si H H O Rb La O O Rb La O O Rb La O O Rb La O O Rb La O O Rb La O O Rb La O O Rb La O O Rb La O O Rb La O O Rb La O O Rb La O O Rb La O O Rb La O O Rb La O O Rb La O O Rb La O O Rb La O O Rb La O O Rb La O O Rb La O", "substrate_atoms": 104, "positions_from_the_learned_potential_A": [[1.96, 2.75, 8.05], [3.92, 1.4, 8.04], [0.01, 0.0, 9.97], [1.96, 4.15, 9.97], [1.96, 2.77, 11.93], [0.0, 1.38, 11.92], [0.0, 0.0, 13.88], [1.96, 4.15, 13.88], [1.96, 2.77, 15.83], [0.0, 1.38, 15.83], [0.0, 5.53, 17.79], [1.96, 4.15, 17.79], [1.96, 2.77, 19.75], [0.0, 1.38, 19.75], [0.0, 0.0, 21.7], [1.96, 4.15, 21.7], [1.96, 2.77, 23.66], [0.0, 1.38, 23.66], [7.82, 11.03, 25.6], [1.95, 4.14, 25.62], [2.04, 2.8, 27.59], [0.12, 1.35, 27.55], [7.73, 0.23, 29.69], [1.77, 3.85, 29.73], [1.96, 3.64, 6.8], [3.92, 0.52, 6.83], [1.96, 8.28, 8.05], [3.92, 6.93, 8.04], [0.01, 5.53, 9.97], [1.96, 9.68, 9.97], [1.96, 8.3, 11.93], [0.0, 6.91, 11.92], [0.0, 5.53, 13.88], [1.96, 9.68, 13.88], [1.96, 8.3, 15.83], [0.0, 6.91, 15.83], [0.0, 11.06, 17.79], [1.96, 9.68, 17.79], [1.96, 8.3, 19.75], [0.0, 6.91, 19.75], [0.0, 5.53, 21.7], [1.96, 9.68, 21.7], [1.96, 8.3, 23.66], [0.0, 6.91, 23.66], [7.81, 5.53, 25.57], [1.95, 9.67, 25.64], [1.82, 8.2, 27.58], [7.65, 6.77, 27.61], [7.37, 4.8, 29.08], [1.84, 10.02, 29.11], [1.96, 9.17, 6.8], [3.92, 6.05, 6.83], [5.87, 2.75, 8.05], [0.01, 1.4, 8.04], [3.92, 0.0, 9.97], [5.87, 4.15, 9.97], [5.87, 2.77, 11.93], [3.91, 1.38, 11.92], [3.91, 0.0, 13.88], [5.87, 4.15, 13.88], [5.87, 2.77, 15.83], [3.91, 1.38, 15.83], [3.91, 5.53, 17.79], [5.87, 4.15, 17.79], [5.87, 2.77, 19.75], [3.91, 1.38, 19.75], [3.91, 0.0, 21.7], [5.87, 4.15, 21.7], [5.87, 2.77, 23.66], [3.91, 1.38, 23.66], [3.93, 0.05, 25.69], [5.86, 4.15, 25.6], [6.11, 2.92, 27.63], [4.06, 1.51, 27.67], [3.79, 0.2, 29.7], [5.39, 4.91, 30.39], [5.87, 3.64, 6.8], [0.01, 0.52, 6.83], [5.87, 8.28, 8.05], [0.01, 6.93, 8.04], [3.92, 5.53, 9.97], [5.87, 9.68, 9.97], [5.87, 8.3, 11.93], [3.91, 6.91, 11.92], [3.91, 5.53, 13.88], [5.87, 9.68, 13.88], [5.87, 8.3, 15.83], [3.91, 6.91, 15.83], [3.91, 11.06, 17.79], [5.87, 9.68, 17.79], [5.87, 8.3, 19.75], [3.91, 6.91, 19.75], [3.91, 5.53, 21.7], [5.87, 9.68, 21.7], [5.87, 8.3, 23.66], [3.91, 6.91, 23.66], [3.89, 5.53, 25.62], [5.84, 9.66, 25.63], [5.74, 8.24, 27.59], [3.79, 6.84, 27.63], [3.3, 5.79, 29.73], [5.77, 10.05, 29.14], [5.87, 9.17, 6.8], [0.01, 6.05, 6.83], [7.27, 8.41, 49.0], [4.9, 10.26, 49.2], [0.92, 10.27, 48.89], [2.59, 8.42, 48.7], [1.19, 10.26, 46.55], [6.66, 8.42, 46.26], [2.82, 8.42, 46.33], [4.39, 6.58, 46.05], [2.95, 8.43, 43.84], [0.64, 10.26, 43.6], [4.56, 10.26, 43.6], [6.16, 8.4, 43.36], [4.74, 10.27, 41.14], [2.43, 8.42, 40.9], [6.35, 8.41, 40.9], [0.13, 6.56, 40.66], [6.53, 8.43, 38.45], [4.22, 10.26, 38.21], [0.31, 10.26, 38.2], [1.91, 8.4, 37.96], [0.48, 10.24, 35.79], [6.03, 8.41, 35.54], [2.07, 8.42, 35.51], [3.72, 6.57, 35.27], [2.31, 8.39, 33.13], [0.31, 6.6, 32.07], [3.89, 6.7, 32.88], [5.38, 8.43, 32.86], [7.27, 1.04, 49.0], [4.9, 2.89, 49.2], [0.92, 2.89, 48.89], [2.59, 1.04, 48.7], [1.19, 2.89, 46.55], [6.66, 1.05, 46.26], [2.82, 1.04, 46.33], [4.39, 10.26, 46.05], [2.95, 1.05, 43.84], [0.64, 2.89, 43.6], [4.56, 2.88, 43.6], [6.16, 1.03, 43.36], [4.74, 2.9, 41.14], [2.43, 1.04, 40.9], [6.35, 1.04, 40.9], [0.13, 10.25, 40.66], [6.53, 1.05, 38.45], [4.22, 2.89, 38.21], [0.31, 2.88, 38.2], [1.91, 1.03, 37.96], [0.45, 2.89, 35.8], [5.96, 1.07, 35.51], [2.06, 1.05, 35.49], [3.64, 10.26, 35.27], [2.18, 1.01, 33.15], [7.77, 10.13, 32.81], [3.93, 10.29, 32.84], [5.21, 1.15, 32.91], [7.27, 4.73, 49.0], [4.9, 6.57, 49.2], [0.92, 6.58, 48.89], [2.59, 4.73, 48.7], [1.19, 6.58, 46.55], [6.66, 4.73, 46.26], [2.82, 4.73, 46.33], [4.39, 2.89, 46.05], [2.95, 4.74, 43.84], [0.64, 6.58, 43.6], [4.56, 6.57, 43.6], [6.16, 4.72, 43.36], [4.74, 6.58, 41.14], [2.43, 4.73, 40.9], [6.35, 4.73, 40.9], [0.13, 2.87, 40.66], [6.53, 4.74, 38.45], [4.22, 6.58, 38.21], [0.31, 6.57, 38.2], [1.91, 4.72, 37.96], [0.47, 6.57, 35.79], [6.06, 4.69, 35.33], [2.06, 4.73, 35.45], [3.6, 2.89, 35.13], [2.39, 4.8, 33.13], [7.6, 2.59, 32.33], [3.58, 2.75, 32.64], [5.49, 4.65, 32.0]], "relaxed_positions_A": [[1.96, 2.75, 8.05], [3.92, 1.4, 8.04], [0.01, 0.0, 9.97], [1.96, 4.15, 9.97], [1.96, 2.77, 11.93], [0.0, 1.38, 11.92], [0.0, 0.0, 13.88], [1.96, 4.15, 13.88], [1.96, 2.77, 15.83], [0.0, 1.38, 15.83], [0.0, 5.53, 17.79], [1.96, 4.15, 17.79], [1.96, 2.77, 19.75], [0.0, 1.38, 19.75], [0.0, 0.0, 21.7], [1.96, 4.15, 21.7], [1.96, 2.77, 23.66], [0.0, 1.38, 23.66], [7.81, 11.05, 25.61], [1.95, 4.13, 25.62], [2.02, 2.82, 27.63], [0.1, 1.38, 27.54], [7.75, 0.2, 29.66], [1.76, 3.82, 29.82], [1.96, 3.64, 6.8], [3.92, 0.52, 6.83], [1.96, 8.28, 8.05], [3.92, 6.93, 8.04], [0.01, 5.53, 9.97], [1.96, 9.68, 9.97], [1.96, 8.3, 11.93], [0.0, 6.91, 11.92], [0.0, 5.53, 13.88], [1.96, 9.68, 13.88], [1.96, 8.3, 15.83], [0.0, 6.91, 15.83], [0.0, 11.06, 17.79], [1.96, 9.68, 17.79], [1.96, 8.3, 19.75], [0.0, 6.91, 19.75], [0.0, 5.53, 21.7], [1.96, 9.68, 21.7], [1.96, 8.3, 23.66], [0.0, 6.91, 23.66], [7.81, 5.52, 25.56], [1.96, 9.69, 25.66], [1.85, 8.14, 27.61], [7.67, 6.74, 27.6], [7.41, 4.8, 29.1], [1.87, 10.05, 28.98], [1.96, 9.17, 6.8], [3.92, 6.05, 6.83], [5.87, 2.75, 8.05], [0.01, 1.4, 8.04], [3.92, 0.0, 9.97], [5.87, 4.15, 9.97], [5.87, 2.77, 11.93], [3.91, 1.38, 11.92], [3.91, 0.0, 13.88], [5.87, 4.15, 13.88], [5.87, 2.77, 15.83], [3.91, 1.38, 15.83], [3.91, 5.53, 17.79], [5.87, 4.15, 17.79], [5.87, 2.77, 19.75], [3.91, 1.38, 19.75], [3.91, 0.0, 21.7], [5.87, 4.15, 21.7], [5.87, 2.77, 23.66], [3.91, 1.38, 23.66], [3.94, 0.08, 25.7], [5.87, 4.15, 25.58], [6.11, 2.97, 27.65], [4.06, 1.57, 27.67], [3.84, 0.18, 29.65], [5.4, 4.91, 30.42], [5.87, 3.64, 6.8], [0.01, 0.52, 6.83], [5.87, 8.28, 8.05], [0.01, 6.93, 8.04], [3.92, 5.53, 9.97], [5.87, 9.68, 9.97], [5.87, 8.3, 11.93], [3.91, 6.91, 11.92], [3.91, 5.53, 13.88], [5.87, 9.68, 13.88], [5.87, 8.3, 15.83], [3.91, 6.91, 15.83], [3.91, 11.06, 17.79], [5.87, 9.68, 17.79], [5.87, 8.3, 19.75], [3.91, 6.91, 19.75], [3.91, 5.53, 21.7], [5.87, 9.68, 21.7], [5.87, 8.3, 23.66], [3.91, 6.91, 23.66], [3.9, 5.51, 25.59], [5.85, 9.67, 25.64], [5.76, 8.17, 27.6], [3.81, 6.77, 27.61], [3.32, 5.71, 29.7], [5.8, 10.04, 29.03], [5.87, 9.17, 6.8], [0.01, 6.05, 6.83], [7.22, 8.41, 49.03], [4.85, 10.26, 49.23], [0.87, 10.26, 48.92], [2.54, 8.42, 48.74], [1.14, 10.26, 46.59], [6.61, 8.42, 46.3], [2.77, 8.42, 46.36], [4.34, 6.57, 46.08], [2.9, 8.42, 43.87], [0.6, 10.26, 43.63], [4.51, 10.26, 43.63], [6.11, 8.4, 43.39], [4.69, 10.27, 41.18], [2.38, 8.42, 40.94], [6.3, 8.41, 40.93], [0.08, 6.56, 40.69], [6.48, 8.42, 38.48], [4.17, 10.26, 38.24], [0.26, 10.26, 38.24], [1.87, 8.4, 38.0], [0.47, 10.24, 35.79], [6.0, 8.4, 35.58], [2.04, 8.41, 35.55], [3.7, 6.57, 35.27], [2.31, 8.38, 33.12], [0.22, 6.6, 32.23], [3.85, 6.69, 32.92], [5.4, 8.4, 32.85], [7.22, 1.04, 49.03], [4.85, 2.89, 49.23], [0.87, 2.89, 48.92], [2.54, 1.04, 48.74], [1.14, 2.89, 46.59], [6.61, 1.04, 46.3], [2.77, 1.04, 46.36], [4.34, 10.26, 46.08], [2.9, 1.05, 43.87], [0.6, 2.89, 43.63], [4.51, 2.88, 43.63], [6.11, 1.03, 43.39], [4.69, 2.89, 41.18], [2.38, 1.04, 40.94], [6.3, 1.04, 40.93], [0.08, 10.25, 40.69], [6.48, 1.05, 38.48], [4.17, 2.89, 38.24], [0.26, 2.88, 38.24], [1.87, 1.03, 38.0], [0.44, 2.89, 35.78], [5.94, 1.08, 35.57], [2.03, 1.04, 35.54], [3.64, 10.25, 35.28], [2.2, 0.99, 33.16], [7.78, 10.14, 32.83], [3.94, 10.28, 32.92], [5.26, 1.13, 32.93], [7.22, 4.73, 49.03], [4.85, 6.57, 49.23], [0.87, 6.58, 48.92], [2.54, 4.73, 48.74], [1.14, 6.58, 46.59], [6.61, 4.73, 46.3], [2.77, 4.73, 46.36], [4.34, 2.89, 46.08], [2.9, 4.74, 43.87], [0.6, 6.57, 43.63], [4.51, 6.57, 43.63], [6.11, 4.72, 43.39], [4.69, 6.58, 41.18], [2.38, 4.73, 40.94], [6.3, 4.73, 40.93], [0.08, 2.87, 40.69], [6.48, 4.74, 38.48], [4.17, 6.57, 38.24], [0.26, 6.57, 38.24], [1.87, 4.72, 38.0], [0.46, 6.57, 35.78], [6.03, 4.7, 35.41], [2.03, 4.72, 35.5], [3.62, 2.89, 35.14], [2.35, 4.8, 33.16], [7.66, 2.6, 32.46], [3.61, 2.75, 32.75], [5.52, 4.64, 32.0]], "largest_force_eV_per_A": 0.032}, "notes_on_the_results": {"warnings": ["Alone, the slab of SiGe has states deep in its gap, as a face that isn't fully reconstructed does. Its bare levels, the dipole and the work may therefore be far from a real surface's, and so may the line-up where the crystals hardly bond.", "The joined cell has rearranged, moving an atom of Si in SiGe by 1.3 Å, and another search could end elsewhere."]}, "run_times": ["structure search with the learned potential PET-MAD and D3 (188 atoms): 355 s on 16 vCPUs (AMD EPYC).", "r²SCAN+rVV10 potentials and edges of a bulk crystal in our DFT code, 2 runs (2 to 4 atoms): 3 to 8 s each on 16 vCPUs (AMD EPYC).", "HSE06 band edges of a bulk crystal in our DFT code, 2 runs (2 to 4 atoms): 4 to 8 s each on 16 vCPUs (AMD EPYC).", "r²SCAN+rVV10 relaxation of a slab in our DFT code, 3 runs (84 to 188 atoms): 91 to 737 s each on 16 vCPUs (Intel Xeon).", "r²SCAN+rVV10 single point of a slab in our DFT code, 3 runs (84 to 188 atoms): 65 to 722 s each on 16 vCPUs (Intel Xeon)."]}